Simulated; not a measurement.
{"material": "Fm-3m Co₂FeAl(111) on P-3m1 ZrSe₂(0001)", "family": "metals on semiconductors and insulators", "design": {"substrate": "ZrSe2", "film": "Co2FeAl", "fit": 1}, "method": "One abrupt interface between two stoichiometric slabs in vacuum, at 0 K, with the film strained to the substrate. Indices are on the axes of each space group's standard setting. Each crystal was relaxed beforehand in r²SCAN+rVV10 in VASP. The learned potential PET-MAD ranked its faces and endings, and with D3 chose the arrangement, and but for magnetic metals and some other magnets set the film's thinning and inner displacements and each slab's far face, which DFT holds as they are. r²SCAN+rVV10 in our DFT code (PAW, 480 eV, dipole correction) relaxed up to 6 Å on each side of the interface, and the same atoms of each slab alone, for up to three pairs of endings. The values are those of the pair with the highest work of separation less the cost of its two cuts, which is the potential's less what the bare slabs gain in DFT. Band edges are those of the unstrained bulk crystals in HSE06, plus any spin–orbit shift from r²SCAN in VASP, lined up by the atoms' potentials in each slab's middle, and followed to the interface along any field there.", "check_against_measurements": {"summary": "The barriers were compared with published measurements on 249 pairs, whatever face was measured and with a pair's two barriers related by its measured gap, and were 0.45 eV off for electrons and 0.53 for holes (root mean square), with the largest misses on wide gaps. Their differences between two substrates under one metal beat predicting none, though for electrons only narrowly without the gaps of over 5 eV, but those between two metals on one substrate didn't: they were 0.44 eV off against 0.38, though 70% of those measured at 0.2 eV or more had the right sign. The works were compared with those of 62 pairs, mostly from liquid drops on ceramics or glass and then raised by 28% (the median by which the solid metals' calculated surface energies exceed their liquids' measured surface tensions), and were 0.76 J/m² too high on average, most of all on nitrides, SiC and diamond, and their differences were worse than predicting none (1.04 against 0.54 J/m²). The dipole is unchecked. Where two metals' barriers were calculated to differ by 0.65 eV or more, the measured difference was typically a third of that, so a ranking of metals is the calculation's, and may not hold in real contacts. The 25 electron barriers that were calculated at 0.6 eV or less, with 1.5 eV or more for holes, were 0.5 eV too low on average. About a fifth of the library was added after this comparison: most of its magnets, ordered alloys and semimetals, every crystal of over 24 atoms, and those with Pr, Nd or a noble gas. Eleven electron barriers with those metals, seven of them Cr's, were then 0.77 eV off, or 0.43 without Cr on BN, which was 2.2 eV too low. Three more were stopped unfinished.", "properties": {"electron barrier": {"bar": "missed, with an error in a change of substrate of 0.63 eV, against a bar of 0.40 and 1.31 for predicting no change", "least_change_taken_as_resolved": "0.65 eV"}, "hole barrier": {"bar": "missed, with an error in a change of substrate of 0.80 eV, against a bar of 0.40 and 1.71 for predicting no change", "least_change_taken_as_resolved": "0.8 eV"}}, "failed": {"a barrier's change between two metals on one substrate": "an error of 0.44 eV, against a bar of 0.40 and 0.38 for predicting no change", "work of separation": "an error in a change of 1.04 J/m², against a bar of 0.45 and 0.54 for predicting no change"}}, "known_limit": "Against measurements of liquid metals on crystals with a gap, this method's works of separation did worse than predicting no change. They are those of ideal, clean faces, and can be many times the measured ones, above all on diamond, SiC and nitrides.", "warnings": ["Nothing tests how far the two crystals would react in time, or whether this interface could be grown. Other faces, endings or oxygen contents can give very different values."], "caution": "Some of these results are doubtful; see the notes after them.", "substrate": {"formula": "ZrSe2", "space_group": "P-3m1", "lattice_lengths_A": [3.796, 3.796, 6.192], "face": "(0001)", "cells_in_the_ending": 1, "outer_planes_before_relaxing": "Se, Zr at 1.6 Å", "on_the_relaxed_bare_face": "each element's outermost atom lies at a depth of 0.0 Å for Se and 1.6 Å for Zr", "hse06_gap_eV": 0.85, "r2scan_rvv10_gap_without_spin_orbit_coupling_eV": 0.6, "spin_orbit_coupling_included": true, "bare_ionisation_energy_eV": 5.94, "bare_electron_affinity_eV": 5.1}, "film": {"formula": "Co2FeAl", "space_group": "Fm-3m", "lattice_lengths_A": [5.644, 5.644, 5.644], "face": "(111)", "cells_in_the_ending": 1, "outer_planes_before_relaxing": "Co, Fe at 0.8 Å, Co at 1.6 Å, Al at 2.4 Å", "on_the_relaxed_bare_face": "each element's outermost atom lies at a depth of 0.0 Å for Co, 0.9 Å for Fe and 2.5 Å for Al", "note": "The lattice lengths are the unstrained crystal's, and the bare levels the strained film's.", "bare_work_function_eV": 4.04}, "fit": "1 cell of Co₂FeAl(111) on 1 of ZrSe₂(0001), with [1-10] along [11-20], in 12.5 Å² and 28 atoms; the film is strained by −4.9% and −4.9% in the plane and +5.4% along its normal", "values": {"electron_barrier_eV": 0.17, "hole_barrier_eV": 0.68, "work_of_separation_J_per_m2": 2.24, "shortest_distance_across_A": 2.43, "interface_dipole_eV": -1.23}, "standard_errors": {"electron_barrier_eV": 0.2, "hole_barrier_eV": 0.2, "interface_dipole_eV": 0.2}, "definitions": {"electron_barrier_eV": "The substrate's conduction edge less the Fermi level.", "hole_barrier_eV": "The Fermi level less the substrate's valence edge.", "work_of_separation_J_per_m2": "The energy to part the interface into two relaxed slabs, with the film still strained.", "shortest_distance_across_A": "The shortest distance between an atom of the substrate and one of the film.", "interface_dipole_eV": "How far joining raises the film's levels against the substrate's, from where a common vacuum level puts them.", "standard_errors": "Rough allowances for tied endings, a field in a slab, charge in r²SCAN's bands or a semimetal's gap on the k-mesh. They aren't statistical, and leave out the method's own error."}, "search": ["the learned potential PET-MAD, with D3's dispersion, relaxed 48 placings of 3 pairs of endings, and has a work of separation of 2.04 J/m² for this one", "ZrSe₂ ends, before relaxing and in one cell of its face, in Se, Zr at 1.6 Å", "Co₂FeAl ends, before relaxing and in one cell of its face, in Co, Fe at 0.8 Å, Co at 1.6 Å, Al at 2.4 Å", "the potential has no spin, and was given Ni in place of Co and Cr in place of Fe", "in the search, ferromagnetic Co₂FeAl kept its bulk's structure throughout"], "other_endings": ["in the same DFT with Co₂FeAl ending in Al, Co at 0.8 Å, Fe at 1.6 Å, Co at 2.4 Å, which ranks 1.11 J/m² behind: electron barrier 0.14 eV, hole barrier 0.71 eV, dipole −1.09 eV and work of separation 1.05 J/m², with a bare work function of 4.15 eV for Co₂FeAl and Al–Se nearest across (its joined cell's furthest atom, of Co, moved 0.30 Å; less sure, for charge in r²SCAN's own bands)", "in the same DFT with Co₂FeAl ending in Fe, Co at 0.8 Å, Al at 1.6 Å, Co at 2.4 Å, which ranks 1.42 J/m² behind: electron barrier 0.21 eV, hole barrier 0.64 eV, dipole −1.13 eV and work of separation 1.15 J/m², with a bare work function of 4.17 eV for Co₂FeAl and Fe–Se nearest across (its joined cell's furthest atom, of Co, moved 0.19 Å; less sure, for charge in r²SCAN's own bands)"], "bonding": "shortest distance across 2.43 Å (Fe–Se, the film's atom first); contacts within 1.17 times their covalent radii and 0.7 Å of both atoms' shortest: Fe–Se 8.0 per nm² at 2.43 Å, Co–Se 24.0 per nm² at 2.60–2.61 Å, Co–Zr 8.0 per nm² at 3.10 Å", "structure": {"cell_A": [[3.796, 0.0, 0.0], [-1.898, 3.287, 0.0], [0.0, 0.0, 50.4]], "symbols": "Se Zr Se Se Zr Se Se Zr Se Se Zr Se Al Co Fe Co Al Co Fe Co Al Co Fe Co Al Co Fe Co", "substrate_atoms": 12, "positions_from_the_learned_potential_A": [[1.9, 1.1, 7.22], [1.89, 3.28, 8.79], [-0.0, 2.19, 10.34], [1.9, 1.1, 13.36], [0.0, 0.0, 14.93], [-0.0, 2.19, 16.5], [1.9, 1.1, 19.55], [0.0, 0.0, 21.12], [-0.0, 2.19, 22.69], [1.93, 1.11, 25.63], [0.03, 0.02, 27.15], [0.01, 2.2, 28.81], [0.52, 0.3, 43.18], [2.41, 1.39, 42.32], [0.52, 2.49, 41.46], [0.52, 0.3, 40.6], [2.41, 1.39, 39.74], [0.52, 2.49, 38.89], [0.52, 0.3, 38.03], [2.41, 1.39, 37.17], [0.52, 2.49, 36.31], [0.52, 0.3, 35.45], [2.41, 1.39, 34.59], [0.52, 2.49, 33.74], [0.52, 0.3, 32.88], [2.41, 1.39, 32.02], [0.52, 2.49, 31.16], [0.52, 0.3, 30.3]], "relaxed_positions_A": [[1.9, 1.1, 7.22], [1.89, 3.28, 8.79], [-0.0, 2.19, 10.34], [1.9, 1.1, 13.36], [0.0, 0.0, 14.93], [0.0, 2.19, 16.5], [1.9, 1.1, 19.55], [0.0, 0.0, 21.12], [0.0, 2.19, 22.69], [2.13, 1.23, 25.76], [0.24, 0.13, 27.3], [0.25, 2.33, 28.99], [0.28, 0.15, 43.23], [2.17, 1.25, 42.38], [0.28, 2.34, 41.52], [0.28, 0.15, 40.66], [2.17, 1.25, 39.8], [0.28, 2.34, 38.94], [0.28, 0.15, 38.08], [2.17, 1.25, 37.23], [0.28, 2.34, 36.37], [0.27, 0.15, 35.53], [2.17, 1.25, 34.7], [0.27, 2.34, 33.87], [0.27, 0.15, 32.99], [2.17, 1.25, 32.14], [0.27, 2.34, 31.42], [0.26, 0.14, 30.4]], "largest_force_eV_per_A": 0.063}, "notes_on_the_results": {"warnings": ["The Fermi level has reached r²SCAN's own conduction band, whose carriers hold it back, so the barriers are less sure. The edges are read just behind the relaxed atoms."]}, "run_times": ["structure search with the learned potential PET-MAD and D3 (28 atoms): 95 s on 16 vCPUs (AMD EPYC).", "r²SCAN+rVV10 potentials and edges of a bulk crystal in our DFT code (3 atoms): 6 s on 16 vCPUs (AMD EPYC).", "HSE06 band edges of a bulk crystal in our DFT code (3 atoms): 7 s on 16 vCPUs (AMD EPYC).", "r²SCAN+rVV10 relaxation of a slab in our DFT code, 7 runs (12 to 28 atoms): 25 to 815 s each on 16 vCPUs (AMD EPYC, Intel Xeon).", "r²SCAN+rVV10 single point of a slab in our DFT code, 7 runs (12 to 28 atoms): 32 to 629 s each on 16 vCPUs (AMD EPYC, Intel Xeon)."]}